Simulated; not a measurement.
{"formula": "Sr4Ga2O7", "space_group": "P2_1/c", "property": "Bader charges", "method": {"name": "r²SCAN, with Bader's analysis of the density", "program": "our DFT code", "known_error": "In our tests on over 100 crystals, our DFT code's and VASP's mean charges of an element differed by 0.01 e in the median, and by about 0.3 e at most, in perchlorates, where our DFT code's match a calculation with all the electrons."}, "notes": ["A Bader charge is not an oxidation state: in a salt it's usually smaller, and in an alloy it also counts how the atoms share the space.", "Our own script averages the atoms' charges, and gives any maximum of the density on a bond between two like atoms of a non-metal or metalloid to those atoms.", "The remaining notes are on the crystal's structure and ground state.", "The gap in r²SCAN is typically 20 to 30% too narrow, by our tests."], "values": {"mean_charges_e": {"Sr": 1.6, "Ga": 1.82, "O": -1.44}, "mean_basin_volumes_Å3": {"Sr": 17.1, "Ga": 9.0, "O": 16.2}}, "structure": {"cell": {"a": 16.947, "b": 10.21, "c": 7.01, "beta": 97.86}, "sites": [["Sr", "4e", 0.0888, 0.2074, 0.994], ["Sr", "4e", 0.0922, 0.5671, 0.1493], ["Sr", "4e", 0.242, 0.7139, 0.4609], ["Sr", "4e", 0.2523, 0.0475, 0.2935], ["Sr", "4e", 0.407, 0.2333, 0.0445], ["Sr", "4e", 0.4161, 0.6057, 0.148], ["Ga", "4e", 0.0685, 0.57, 0.7072], ["Ga", "4e", 0.268, 0.0629, 0.7991], ["Ga", "4e", 0.4115, 0.5759, 0.6855], ["O", "2a", 0, 0, 0], ["O", "4e", 0.0098, 0.1391, 0.6588], ["O", "4e", 0.1104, 0.0817, 0.3291], ["O", "4e", 0.1415, 0.6987, 0.6935], ["O", "4e", 0.1851, 0.0335, 0.937], ["O", "4e", 0.2523, 0.5616, 0.1076], ["O", "4e", 0.2925, 0.2269, 0.731], ["O", "4e", 0.336, 0.6797, 0.7769], ["O", "4e", 0.3622, 0.5057, 0.4502], ["O", "4e", 0.4254, 0.062, 0.3567], ["O", "4e", 0.4962, 0.681, 0.6708]], "relaxed_in": "r²SCAN", "starting_structure": "a guess, made by putting other elements into another crystal's structure, and relaxing or resizing it with learned potentials"}, "ground_state": {"method": "r²SCAN", "program": "our DFT code", "energy_above_hull_meV_per_atom": 0, "magnetic_order": "none"}, "run_times": {"this_property": ["Our DFT code, r²SCAN single point with Bader charges (78 atoms, 36 k-points): 58 s on 16 vCPUs (AMD EPYC)."]}}